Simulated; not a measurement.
{"property": "the segregation of a surface solute to a step, and its effect on the step's energy", "crystal": "bcc W", "terrace": "(110)", "step": "the step along [1-11]", "guest": "In", "series": ["Solutes at the step along [1-11] on W(110), by the guest", "In as a solute at steps, by the surface and its step"], "method": "Plane-wave PAW DFT in VASP 6.6.1, in r²SCAN+rVV10, PBEsol and RPBE, with the datasets In_d and W_sv (made for PBE), a cutoff of 400 eV and 0.3 eV of first-order Methfessel–Paxton smearing, from which the energies are extrapolated to none. In rVV10, b is 11.95. PBEsol relaxed the atoms, keeping their symmetry, until no force passed 0.020 eV/Å, with rough real-space projectors and 8 k-points in the whole zone. Each method's energy is a single point on that structure, stretched to the method's own bulk lattice, on 18 k-points in PBEsol and as dense a mesh in the others. The runs have no spin. There is no spin–orbit, zero-point or thermal term. No reconstruction was tried, though some real faces and edges have one. The slab is a (5 4 -1) vicinal face of 69 atoms, about 5 layers thick with its lowest 33 atoms held, whose terraces are 11.6 Å wide. It has one guest in each 8.2 Å along the steps. All sites share that cell and k-mesh, and the single points have a dipole correction.", "definitions": "The guest took the place of one W atom in the top layer: in the terrace's middle, in the step's edge, or in its foot, which is the lower terrace's first bare row. It was also added against the step, where the next row would begin, and in each sort of hollow in the terrace's middle. Those slabs have one more W atom, which is counted at the bulk metal's energy, as if it came from a kink. Deeper sites, kinks and pairs of guests weren't tried, and any of them may lie lower. The binding is the lowest energy in the terrace's middle less the lowest at the step, so a positive one means that the guest gathers at steps. The ratio of occupancies is the Boltzmann factor of that alone, for dilute guests in equilibrium. The change in the step's energy is for moving one guest from the terraces to each 8.2 Å of step. Distances are PBEsol's, with the edge and the terrace's plane taken at the unrelaxed sites, and neighbours' coordinates are along the step, across it towards the lower terrace, and up from the terrace. A change in the work function is from the clean slab's, is converged only to about 0.04 eV, and is left out where a run's density hadn't settled enough for that.", "known_errors": "This method missed our check against 30 observations of whether a guest gathers at steps, which asked it to beat always guessing steps. The sign of r²SCAN+rVV10's binding was right in 27 of the 29 that it was run on, and PBEsol's and RPBE's in 28 of 30, exactly as many as by that guess. Every wrong sign was that of a binding within about 0.06 eV of zero, and r²SCAN+rVV10's for Fe in Pt compared unlike magnetic states. The test is weak: only two of the observed guests stay on terraces, several were seen as rows and not as single atoms, and it doesn't test the binding's size. Those counts are for our usual k-mesh. On a denser one, r²SCAN+rVV10's binding of S on Cu(100) goes from just under zero to 0.02 eV, which makes that sign wrong too. The cell's size is the largest numerical error that we found. In PBEsol tests of guests on Cu, Mo and Ru, terraces about 1.5 times as wide moved the binding by 0.01 to 0.12 eV, which is 5 to 40% of those over 0.1 eV. From five to seven layers, that of Cu in Mo ranged from 0.30 to 0.35 eV. From five to eight, that of In in Cu fell from 0.13 to 0.09 eV, though on a denser k-mesh only from 0.11 to 0.10. Denser meshes moved four guests' bindings by at most 0.02 eV (17%), but that of S on a thinner slab of Cu(100) from 0.03 to 0.06 eV. For 40 guests on Cu and Ag that we chose for their sensitivity to the mesh, one 1.4 times as dense each way as our usual one moved the bindings by a median of 0.03 eV and by at most 0.05 eV, and those over 0.1 eV by 4 to 30%. On Al, a mesh 1.7 times as dense each way as our usual one moved them by up to 0.05 eV, which took that of Ag from 0.25 to 0.20 eV (20%). Relaxing in each method moved those of In and O on Cu, which have no spin, by under 0.01 eV (5%). In r²SCAN+rVV10 it lowered that of Mo in Cu, whose moment differs between methods, by 0.03 eV (19%). Randomly moved starts found no lower site in four cases.", "binding_to_the_step_eV": {"r²SCAN+rVV10": 0.36, "PBEsol": 0.36, "RPBE": 0.38}, "agreement": "The methods agree on its sign, and their range is 5% of their mean.", "energies_relative_to_that_in_the_terrace_eV": {"in the edge": {"r²SCAN+rVV10": -0.28, "PBEsol": -0.25, "RPBE": -0.24}, "in the foot": {"r²SCAN+rVV10": 1.55, "PBEsol": 1.46, "RPBE": 1.45}, "added against the step": {"r²SCAN+rVV10": -0.36, "PBEsol": -0.36, "RPBE": -0.38}, "added on the terrace": {"r²SCAN+rVV10": 0.42, "PBEsol": 0.4, "RPBE": 0.23}}, "lowest_at_the_step": {"r²SCAN+rVV10": "added against the step", "PBEsol": "added against the step", "RPBE": "added against the step"}, "check_of_the_k_mesh": "On the relaxations' mesh, which is about 1.5 times as coarse each way, PBEsol's binding changes by +56 meV (15%), and its energies relative to the terrace by up to 56 meV. The values' own mesh usually errs by much less.", "log10_of_the_ratio_of_the_best_step_site's_occupancy_to_the_best_terrace_site's": {"25 °C": {"r²SCAN+rVV10": 6.1, "PBEsol": 6.1, "RPBE": 6.4}, "200 °C": {"r²SCAN+rVV10": 3.8, "PBEsol": 3.9, "RPBE": 4.0}, "400 °C": {"r²SCAN+rVV10": 2.7, "PBEsol": 2.7, "RPBE": 2.8}}, "change_in_the_step's_energy_at_this_coverage_meV_per_ang": {"r²SCAN+rVV10": -44, "PBEsol": -44, "RPBE": -46}, "clean_step_energy_from_thicker_slabs_meV_per_ang": {"r²SCAN+rVV10": 220, "PBEsol": 209, "RPBE": 180}, "sites": [{"site": 1, "place": "in the terrace", "nearest_atoms": "6 W of the terrace at 2.87 to 3.21 Å and 2 W beneath the surface at 3.29 to 3.30 Å", "above_the_terrace's_plane_ang": 0.65, "energy_relative_to_that_in_the_terrace_eV": {"r²SCAN+rVV10": 0.0, "PBEsol": 0.0, "RPBE": 0.0}, "change_in_the_work_function_eV": {"PBEsol": -0.06}, "neighbours_from_the_guest_ang": ["W 1.00 2.58 -0.77", "W -0.92 -2.61 -0.75", "W -2.78 -0.02 -0.74", "W 2.78 0.06 -0.73", "W -1.75 2.50 -0.74", "W 1.83 -2.53 -0.72", "W -0.89 1.28 -2.90", "W 0.92 -1.28 -2.90", "W -1.79 -1.27 -2.88", "W 1.83 1.28 -2.90"]}, {"site": 2, "place": "in the edge", "nearest_atoms": "2 W of the edge at 2.82 to 2.86 Å, 2 W of the foot at 2.97 to 3.19 Å, 2 W of the terrace at 2.99 to 3.24 Å and 1 W beneath the surface at 3.02 Å", "beyond_the_edge_ang": 0.13, "above_the_edge_ang": 0.28, "energy_relative_to_that_in_the_terrace_eV": {"r²SCAN+rVV10": -0.28, "PBEsol": -0.25, "RPBE": -0.24}, "change_in_the_work_function_eV": {"PBEsol": -0.03}, "neighbours_from_the_guest_ang": ["W 2.77 -0.26 -0.47", "W -2.81 -0.30 -0.46", "W -1.08 1.21 -2.49", "W -1.04 -2.78 -0.38", "W 0.79 -1.43 -2.53", "W 1.67 1.16 -2.45", "W 1.72 -2.72 -0.38", "W -1.92 -1.42 -2.53"]}, {"site": 3, "place": "in the foot", "nearest_atoms": "2 W of the terrace at 2.71 to 2.88 Å, 2 W of the edge at 2.74 to 2.84 Å, 2 W of the foot at 2.82 to 2.96 Å and 2 W beneath the surface at 3.20 Å", "beyond_the_edge_ang": 1.73, "above_the_edge_ang": -1.45, "energy_relative_to_that_in_the_terrace_eV": {"r²SCAN+rVV10": 1.55, "PBEsol": 1.46, "RPBE": 1.45}, "change_in_the_work_function_eV": {"PBEsol": 0.02}, "neighbours_from_the_guest_ang": ["W 1.14 2.29 -0.91", "W 1.22 -2.02 1.39", "W -2.69 -0.42 -0.75", "W -1.64 -1.92 1.30", "W -1.67 2.17 -0.88", "W 2.84 -0.42 -0.72", "W -0.77 0.84 -2.99", "W -0.75 -3.00 -0.80"]}, {"site": 4, "place": "added against the step", "nearest_atoms": "2 W of the foot at 2.85 to 3.18 Å, 2 W of the terrace at 2.85 to 3.22 Å and 2 W of the edge at 2.87 to 3.24 Å", "beyond_the_edge_ang": 2.59, "above_the_edge_ang": 0.09, "energy_relative_to_that_in_the_terrace_eV": {"r²SCAN+rVV10": -0.36, "PBEsol": -0.36, "RPBE": -0.38}, "change_in_the_work_function_eV": {"PBEsol": -0.03}, "neighbours_from_the_guest_ang": ["W 0.93 -1.31 -2.36", "W -0.93 1.30 -2.36", "W -0.89 -2.72 -0.22", "W -1.84 -1.26 -2.26", "W 1.80 1.27 -2.35", "W 1.86 -2.65 -0.24"]}, {"site": 5, "place": "added on the terrace", "nearest_atoms": "4 W of the terrace at 2.80 to 3.19 Å", "above_the_terrace's_plane_ang": 2.21, "energy_relative_to_that_in_the_terrace_eV": {"r²SCAN+rVV10": 0.42, "PBEsol": 0.4, "RPBE": 0.23}, "neighbours_from_the_guest_ang": ["W -0.98 1.28 -2.29", "W 0.92 -1.36 -2.29", "W 1.78 1.24 -2.24", "W -1.83 -1.32 -2.26"]}], "clean_slab_in_PBEsol": {"work_function_eV": 4.7, "atom_of_the_terrace": {"neighbours_within_3.3_ang": 10, "filled_d_states'_centre_relative_to_the_Fermi_level_eV": -2.42}, "atom_of_the_foot": {"neighbours_within_3.3_ang": 12, "filled_d_states'_centre_relative_to_the_Fermi_level_eV": -2.63}, "atom_of_the_edge": {"neighbours_within_3.3_ang": 8, "filled_d_states'_centre_relative_to_the_Fermi_level_eV": -2.23}}, "bulk_lattices_ang": {"r²SCAN+rVV10": {"a": 3.168}, "PBEsol": {"a": 3.156}, "RPBE": {"a": 3.198}}, "run_times": ["r²SCAN+rVV10 fit of a bulk lattice, in VASP (1 atoms): 93 s on 16 vCPUs (AMD EPYC).", "PBEsol fit of a bulk lattice, in VASP (1 atoms): 35 s on 16 vCPUs (AMD EPYC).", "RPBE fit of a bulk lattice, in VASP (1 atoms): 32 s on 16 vCPUs (AMD EPYC).", "PBEsol relaxation of a slab, in VASP (23 atoms): 814 s on 16 vCPUs (AMD EPYC).", "PBEsol relaxation of a slab, in VASP, 5 runs (69 to 70 atoms): 1,046 to 4,373 s each on 32 vCPUs (AMD EPYC, Intel Xeon).", "PBEsol single point of a slab, in VASP, 7 runs (69 to 70 atoms): 909 to 1,674 s each on 32 vCPUs (AMD EPYC, Intel Xeon).", "r²SCAN+rVV10 single point of a slab, in VASP, 5 runs (69 to 70 atoms): 1,693 to 2,350 s each on 32 vCPUs (AMD EPYC, Intel Xeon).", "RPBE single point of a slab, in VASP, 5 runs (69 to 70 atoms): 1,266 to 1,721 s each on 32 vCPUs (AMD EPYC)."]}